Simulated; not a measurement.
{"formula": "Ca2Ru2O7", "space_group": "Ima2", "property": "magnetic ordering temperature, exchange couplings and magnons", "method": {"name": "r²SCAN linear response, with a classical Monte Carlo", "program": "The DFT code and UppASD 6.0.2"}, "notes": ["The spins are turned slightly, with all the electrons free to relax, and the energy is mapped on E = −Σ J e·e over pairs of unit vectors, so a positive J favours parallel spins.", "The magnons are from linear spin-wave theory without anisotropy.", "The Curie–Weiss temperature is much rougher than an ordering temperature, and can have the wrong sign where couplings compete.", "A coupling's neighbours are the number of such pairs that an atom of its first site has, on average.", "With the same couplings, quantum spins S would have mean-field and Curie–Weiss temperatures (S + 1)/S times as large as these classical ones.", "An element's sites are numbered as they come in the structure.", "The remaining notes are on the crystal's structure and ground state.", "r²SCAN can choose the wrong magnetic order, or give one to a crystal that really has none."], "caution": "The crystal's structure or ground state is in some doubt; see the notes after the results.", "values": {"neel_temperature_K": 209, "mean_field_temperature_K": 450, "curie_weiss_temperature_K": -536, "model_keeps_the_order": true, "magnon_bandwidth_meV": 120, "fastest_magnon_speed_km_per_s": 20, "slowest_magnon_speed_km_per_s": 8.6, "mean_spins_with_what_they_induce_μB": {"Ru1": 2.75, "Ru2": 2.53}, "chief_couplings": [{"pair": "Ru2–Ru2", "distance_Å": 3.58, "neighbours": 2, "spins": "opposed", "J_meV": -37.5}, {"pair": "Ru2–Ru2", "distance_Å": 7.16, "neighbours": 2, "spins": "parallel", "J_meV": 2.9}, {"pair": "Ru1–Ru2", "distance_Å": 3.6, "neighbours": 2, "spins": "opposed", "J_meV": -40.2}, {"pair": "Ru1–Ru2", "distance_Å": 3.6, "neighbours": 2, "spins": "parallel", "J_meV": -7.9}, {"pair": "Ru1–Ru2", "distance_Å": 6.21, "neighbours": 2, "spins": "parallel", "J_meV": -1.3}, {"pair": "Ru1–Ru2", "distance_Å": 6.21, "neighbours": 2, "spins": "opposed", "J_meV": -0.9}, {"pair": "Ru1–Ru1", "distance_Å": 5.04, "neighbours": 2, "spins": "parallel", "J_meV": -2.2}, {"pair": "Ru1–Ru1", "distance_Å": 5.14, "neighbours": 4, "spins": "opposed", "J_meV": -1.5}]}, "structure": {"cell": {"a": 10.087, "b": 7.385, "c": 7.158}, "sites": [["Ca", "4a", 0, 0, 0], ["Ca", "4b", 0.25, 0.2316, 0.2523], ["Ru", "4a", 0, 0, 0.5037], ["Ru", "4b", 0.25, 0.7497, 0.7536], ["O", "4b", 0.25, 0.6631, 0.5013], ["O", "8c", 0.0949, 0.229, 0.5], ["O", "8c", 0.1173, 0.57, 0.2031], ["O", "8c", 0.1186, 0.5609, 0.7931]], "relaxed_in": "r²SCAN", "starting_structure": "a guess, made by putting other elements into another crystal's structure, and relaxing or resizing it with learned potentials"}, "ground_state": {"method": "r²SCAN", "program": "dft", "energy_above_hull_meV_per_atom": 0, "magnetic_order": "antiferromagnetic"}, "notes_on_the_results": {"notes": ["In this calculation it is an insulator, with a gap of 0.52 eV. That is judged on a k-mesh, between whose points so narrow a gap may close. The moments on O2 (0.20 μB) and O4 (0.17 μB) count as induced, and not as spins. Induced moments are by Hirshfeld's partitioning.", "All of one atom's couplings add up to: Ru1 +63.9, Ru2 +145 meV. In such a sum each counts as positive where it favours this order. The model fades them out between 7 and 14 Å, and each sum is of the faded ones, though the chief couplings are given whole. In the model, parallel spins lie 123 meV per spin above this order, with the structure held.", "In the model this order is stable against every small turn, so no spiral, canting or other order lies lower.", "The response is on a k-mesh of 64 points, with a smearing of 0.05 eV.", "Moments on 4d and 5d elements, here Ru, often shrink when they're turned far, which this model leaves out.", "The remaining notes are on the crystal's structure and ground state.", "The crystal's relaxation began in space group Imma with 22 atoms in the primitive cell, and didn't keep that symmetry.", "Without a U, the gap in r²SCAN of a compound with moments on an open d shell can be several times too narrow.", "The ground state leaves out spin–orbit coupling, which is strong on Ru, and can change or remove the moments, and with them the order and any gap."]}, "run_times": {"this_property": ["r²SCAN single point (44 atoms, 36 k-points, spin-polarised, light settings): 25 s on 16 vCPUs (AMD EPYC).", "r²SCAN single point with exchange couplings (44 atoms, 64 k-points, spin-polarised): 7.3 min on 16 vCPUs (Intel Xeon).", "UppASD, classical Heisenberg Monte Carlo temperature scan with the model's ground state and spin waves (8 spins and 692 couplings per cell, supercells of some thousands of spins): 1.9 min on 2 vCPUs (AMD EPYC).", "Together these used 2.1 vCPU-hours."]}}